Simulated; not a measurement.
{"formula": "Fr3Rb2IO6", "space_group": "C2/m", "property": "effective masses", "method": {"name": "r²SCAN without spin–orbit coupling or phonons, as the bare bands' conductivity masses, averaged over each edge's carriers at 300 K", "program": "The DFT code and BoltzTraP2 26.3.1"}, "notes": ["A carrier's mass is the harmonic mean over directions.", "The distance to the next band is the least at one k-point, among the states within 0.1 eV of the edge.", "Values are capped at 50 mₑ. A heavier mass is only rough, and the interpolation's noise can make it far too light.", "Coordinates of k are in the reciprocal axes of the conventional cell.", "The remaining notes are on the crystal's structure and ground state.", "Nearly all the compounds of Fr from which the hull is built are copies of like elements' compounds, so a missing competing phase is likelier than usual.", "The gap in r²SCAN is typically 20 to 30% too narrow, by our tests."], "caution": "Some of these results are doubtful; see the notes after them.", "values": {"electron_mass_mₑ": 0.35, "electron_masses_by_direction_mₑ": {"at 10° from a": 0.31, "along b": 0.36, "at 10° from the normal to the ab plane": 0.38}, "electron_density_of_states_mass_mₑ": 0.34, "effective_density_of_conduction_states_at_300_K_per_cm3": 5e+18, "conduction_bottom_at": "Γ", "distance_to_the_next_conduction_band_eV": 2.48, "hole_mass_mₑ": 6.0, "hole_masses_by_direction_mₑ": {"along [101]": 2.4, "along [10−1]": 18, "along b": "over 50"}, "hole_density_of_states_mass_mₑ": 15, "effective_density_of_valence_states_at_300_K_per_cm3": 1.5e+21, "valence_top_at": "zone-boundary point k = (0.5, 0.5, 0)", "distance_to_the_next_valence_band_eV": 0.01}, "structure": {"cell": {"a": 6.859, "b": 11.946, "c": 6.836, "beta": 107.77}, "sites": [["Fr", "2a", 0, 0, 0], ["Fr", "4g", 0, 0.3292, 0], ["Rb", "4h", 0, 0.167, 0.5], ["I", "2d", 0, 0.5, 0.5], ["O", "4i", 0.3325, 0, 0.6813], ["O", "8j", 0.1702, 0.3868, 0.6638]], "relaxed_in": "r²SCAN", "starting_structure": "a guess, made by putting other elements into another crystal's structure, with its cell estimated from like compounds, by learned potentials and a fit to DFT's volumes"}, "ground_state": {"method": "r²SCAN", "program": "dft", "energy_above_hull_meV_per_atom": 4, "magnetic_order": "none"}, "notes_on_the_results": {"notes": ["Holes, whose edge lies at the zone-boundary point k = (0.5, 0.5, 0): 2.36 mₑ along [101], 17.5 along [10−1] and 51 along b, with a harmonic mean of 5.99. Their density-of-states mass, with all bands and valleys, is 15.3 mₑ. At the edge's own wavevector, the next band lies 0.11 eV lower. Among the states within 0.1 eV of the edge, that vertical distance falls to about 0.01 eV."], "on_the_method": {"known_error": "We have no test on bands as narrow as its holes', whose masses depend strongly on the functional, and whose real carriers often hop as small polarons, while in our tests the electrons' masses of 12 semiconductors were 8% off HSE06's."}}, "run_times": {"this_property": ["r²SCAN single point with band energies, 6 runs (12 atoms, 36 k-points): from 10 s (bands at 64 k-points) to 41 s (bands at 298 k-points) on 16 vCPUs, summing to 2.2 min.", "r²SCAN single point with band energies (12 atoms, 36 k-points, bands at 1 k-point): 19 s on 4 vCPUs (Intel Xeon).", "BoltzTraP2, band interpolation and Boltzmann transport (12 atoms, 5 bands, 664 irreducible k-points): 35 s on 4 vCPUs (AMD EPYC).", "Together these used 39 vCPU-minutes."]}}